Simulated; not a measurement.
{"material": "Immm RbO(011) on C2/c Nb₂O₅(100)", "family": "junctions of semiconductors and insulators", "design": {"substrate": "Nb2O5", "film": "RbO", "fit": 1}, "method": "One abrupt interface between two stoichiometric slabs in vacuum, at 0 K, with the film strained to the substrate. Indices are on the axes of each space group's standard setting. Each crystal was relaxed beforehand in r²SCAN+rVV10 in VASP. The learned potential PET-MAD ranked its faces and endings, and with D3 chose the arrangement, and but for magnetic metals and some other magnets set the film's thinning and inner displacements and each slab's far face, which DFT holds as they are. r²SCAN+rVV10 in our DFT code (PAW, 480 eV, dipole correction) relaxed up to 6 Å on each side of the interface, and the same atoms of each slab alone, for up to three pairs of endings. The values are those of the pair with the highest work of separation less the cost of its two cuts, which is the potential's less what the bare slabs gain in DFT. Band edges are those of the unstrained bulk crystals in HSE06, plus any spin–orbit shift from r²SCAN in VASP, lined up by the atoms' potentials in each slab's middle, and followed to the interface along any field there.", "check_against_measurements": {"summary": "The valence offsets were compared with published measurements on 103 pairs, whatever face was measured, and the conduction offsets on 40, many of them derived from measured gaps. They were 0.91 and 0.93 eV off (root mean square). Half of the valence offsets were within 0.38 eV, but 19 missed by over 1 eV, and the worst by 3.9 eV. Sorted afterwards, those with a face that is said to be made neutral by a partly filled plane, or with a warning of a field, did no better than predicting no change, and those with a gap of over 6 eV were about 1.2 eV off. The work and the dipole are unchecked. About a fifth of the library was added after this comparison: most of its magnets, ordered alloys and semimetals, every crystal of over 24 atoms, and those with Pr, Nd or a noble gas.", "properties": {"valence offset": {"bar": "missed, with a mean error in a change of 0.92 eV, against a bar of 0.35 and 1.76 for predicting no change", "least_change_taken_as_resolved": "0.95 eV"}, "conduction offset": {"bar": "missed, with a mean error in a change of 0.70 eV, against a bar of 0.35 and 1.42 for predicting no change", "least_change_taken_as_resolved": "0.95 eV"}}}, "known_limit": "Our DFT code often warns that a k-mesh, which is shifted off Γ, lacks the crystal's symmetry. For 107 bulk crystals with that warning, the HSE06 gaps were within 0.1 eV of VASP's. Its effect on the slabs is untested.", "warnings": ["Nothing tests how far the two crystals would react in time, or whether this interface could be grown. Other faces, endings or oxygen contents can give very different values."], "caution": "Some of these results are doubtful; see the notes after them.", "substrate": {"formula": "Nb2O5", "space_group": "C2/c", "lattice_lengths_A": [12.77, 4.868, 5.545], "face": "(100)", "cells_in_the_ending": 1, "outer_planes_before_relaxing": "O₂, Nb₂ at 0.8 Å, O₂ at 1.2 Å, O₂ at 2.5 Å", "on_the_relaxed_bare_face": "each element's outermost atom lies at a depth of 0.0 Å for O and 0.8 Å for Nb", "hse06_gap_eV": 4.11, "r2scan_rvv10_gap_without_spin_orbit_coupling_eV": 3.09, "spin_orbit_coupling_included": true, "bare_ionisation_energy_eV": 8.83, "bare_electron_affinity_eV": 4.72}, "film": {"formula": "RbO", "space_group": "Immm", "lattice_lengths_A": [4.14, 5.951, 7.025], "face": "(011)", "cells_in_the_ending": 1, "outer_planes_before_relaxing": "Rb, O at 0.5 Å, O at 1.7 Å, Rb at 2.2 Å", "on_the_relaxed_bare_face": "each element's outermost atom lies at a depth of 0.0 Å for Rb and 0.7 Å for O", "note": "The lattice lengths are the unstrained crystal's, and the bare levels the strained film's.", "hse06_gap_eV": 3.5, "r2scan_rvv10_gap_without_spin_orbit_coupling_eV": 2.21, "spin_orbit_coupling_included": true, "bare_ionisation_energy_eV": 2.45, "bare_electron_affinity_eV": -1.05}, "fit": "3 cells of RbO(011) on 2 of Nb₂O₅(100), with [11-1] along [010], in 54.0 Å² and 132 atoms; the film is strained by −2.1% and −3.6% in the plane and +2.8% along its normal", "values": {"valence_offset_eV": 3.28, "conduction_offset_eV": 2.67, "work_of_separation_J_per_m2": 0.52, "shortest_distance_across_A": 2.81, "interface_dipole_eV": -3.1, "alignment": "staggered (type II), with the lower conduction edge in Nb₂O₅ and the higher valence edge in RbO"}, "standard_errors": {"valence_offset_eV": 0.2, "conduction_offset_eV": 0.2, "interface_dipole_eV": 0.2}, "definitions": {"valence_offset_eV": "The film's valence edge less the substrate's.", "conduction_offset_eV": "The film's conduction edge less the substrate's.", "work_of_separation_J_per_m2": "The energy to part the interface into two relaxed slabs, with the film still strained.", "shortest_distance_across_A": "The shortest distance between an atom of the substrate and one of the film.", "interface_dipole_eV": "How far joining raises the film's levels against the substrate's, from where a common vacuum level puts them.", "standard_errors": "Rough allowances for tied endings, a field in a slab, charge in r²SCAN's bands or a semimetal's gap on the k-mesh. They aren't statistical, and leave out the method's own error."}, "search": ["the learned potential PET-MAD, with D3's dispersion, relaxed 32 placings, and has a work of separation of 0.87 J/m² for this one", "Nb₂O₅ ends, before relaxing and in one cell of its face, in O₂, Nb₂ at 0.8 Å, O₂ at 1.2 Å, O₂ at 2.5 Å", "RbO ends, before relaxing and in one cell of its face, in Rb, O at 0.5 Å, O at 1.7 Å, Rb at 2.2 Å"], "other_endings": [], "bonding": "shortest distance across 2.81 Å (Rb–O, the film's atom first); contacts within 1.17 times their covalent radii and 0.7 Å of both atoms' shortest: Rb–O 11.1 per nm² at 2.81–3.25 Å, Rb–Nb 1.9 per nm² at 3.75 Å", "structure": {"cell_A": [[4.868, 0.0, 0.0], [0.0, 11.089, 0.0], [0.0, 0.0, 50.4]], "symbols": "O O Nb Nb O O O O O O Nb Nb O O O O Nb Nb O O O O O O Nb Nb O O O O Nb Nb O O O O O O Nb Nb O O O O Nb Nb O O O O O O Nb Nb O O O O Nb Nb O O O O O O Nb Nb O O O O Nb Nb O O O O O O Nb Nb O O Rb O O Rb Rb O O Rb Rb O O Rb Rb O O Rb Rb O O Rb Rb O O Rb Rb O O Rb Rb O O Rb Rb O O Rb Rb O O Rb Rb O O Rb Rb O O Rb", "substrate_atoms": 84, "positions_from_the_learned_potential_A": [[0.14, 5.12, 6.9], [4.73, 2.35, 6.9], [1.08, 3.54, 7.7], [3.78, 0.77, 7.7], [2.33, 2.12, 7.68], [2.54, 4.9, 7.68], [4.35, 0.87, 9.49], [0.51, 3.64, 9.49], [2.71, 2.78, 10.83], [2.15, 5.55, 10.83], [3.68, 1.32, 11.23], [1.18, 4.09, 11.23], [4.52, 4.97, 12.04], [0.35, 2.2, 12.04], [2.79, 1.14, 13.13], [2.08, 3.91, 13.13], [3.61, 4.81, 13.94], [1.26, 2.03, 13.94], [4.59, 3.34, 14.32], [0.28, 0.57, 14.32], [1.95, 2.5, 15.66], [2.92, 5.27, 15.66], [0.28, 4.43, 17.0], [4.59, 1.66, 17.0], [1.26, 2.97, 17.39], [3.61, 0.19, 17.39], [2.08, 1.09, 18.2], [2.79, 3.86, 18.2], [0.35, 2.79, 19.31], [4.52, 0.02, 19.31], [1.2, 0.89, 20.06], [3.67, 3.67, 20.06], [2.15, 4.99, 20.52], [2.71, 2.22, 20.52], [4.37, 4.14, 21.83], [0.49, 1.37, 21.83], [2.55, 0.2, 23.68], [2.31, 2.97, 23.66], [3.79, 4.23, 23.58], [1.07, 1.46, 23.58], [4.73, 2.7, 24.44], [0.17, 5.45, 24.43], [0.14, 10.67, 6.9], [4.73, 7.89, 6.9], [1.08, 9.08, 7.7], [3.78, 6.31, 7.7], [2.33, 7.67, 7.68], [2.54, 10.44, 7.68], [4.35, 6.41, 9.49], [0.51, 9.19, 9.49], [2.71, 8.32, 10.83], [2.15, 0.01, 10.83], [3.68, 6.86, 11.23], [1.18, 9.64, 11.23], [4.52, 10.52, 12.04], [0.35, 7.74, 12.04], [2.79, 6.69, 13.13], [2.08, 9.46, 13.13], [3.61, 10.35, 13.94], [1.26, 7.58, 13.94], [4.59, 8.89, 14.32], [0.28, 6.12, 14.32], [1.95, 8.04, 15.66], [2.92, 10.82, 15.66], [0.28, 9.97, 17.0], [4.59, 7.2, 17.0], [1.26, 8.51, 17.39], [3.61, 5.74, 17.39], [2.08, 6.63, 18.2], [2.79, 9.4, 18.2], [0.35, 8.34, 19.32], [4.52, 5.57, 19.31], [1.2, 6.44, 20.08], [3.67, 9.21, 20.08], [2.15, 10.53, 20.52], [2.72, 7.76, 20.52], [4.34, 9.68, 21.86], [0.52, 6.92, 21.86], [2.59, 5.76, 23.66], [2.3, 8.53, 23.7], [3.78, 9.78, 23.62], [1.1, 7.0, 23.61], [4.73, 8.24, 24.49], [0.14, 11.03, 24.45], [1.22, 9.74, 43.5], [3.66, 8.61, 42.86], [1.36, 0.8, 41.75], [3.79, 10.76, 41.13], [1.41, 0.82, 38.81], [3.85, 10.76, 38.22], [4.74, 10.39, 37.05], [2.31, 9.23, 36.47], [4.8, 10.37, 34.14], [2.38, 9.21, 33.55], [3.27, 8.85, 32.39], [2.46, 0.32, 31.74], [3.3, 8.84, 29.4], [2.5, 0.31, 28.8], [3.43, 10.96, 27.75], [1.05, 9.77, 26.81], [2.85, 2.35, 43.5], [0.42, 1.21, 42.86], [2.98, 4.49, 41.75], [0.54, 3.37, 41.13], [3.03, 4.52, 38.81], [0.61, 3.36, 38.22], [1.5, 3.0, 37.05], [3.94, 1.84, 36.47], [1.56, 2.97, 34.14], [4.0, 1.82, 33.55], [0.02, 1.45, 32.39], [4.07, 4.01, 31.76], [0.1, 1.41, 29.35], [4.05, 3.98, 28.9], [0.09, 3.63, 27.81], [2.73, 2.39, 26.76], [4.47, 6.04, 43.5], [2.04, 4.91, 42.86], [4.6, 8.19, 41.75], [2.16, 7.06, 41.13], [4.66, 8.21, 38.81], [2.23, 7.06, 38.22], [3.12, 6.69, 37.05], [0.69, 5.53, 36.47], [3.18, 6.67, 34.14], [0.75, 5.52, 33.55], [1.64, 5.15, 32.39], [0.83, 7.7, 31.76], [1.65, 5.1, 29.41], [0.83, 7.71, 28.89], [1.76, 7.27, 27.84], [4.16, 6.24, 26.94]], "relaxed_positions_A": [[0.14, 5.12, 6.9], [4.73, 2.35, 6.9], [1.08, 3.54, 7.7], [3.78, 0.77, 7.7], [2.33, 2.12, 7.68], [2.54, 4.9, 7.68], [4.35, 0.87, 9.49], [0.51, 3.64, 9.49], [2.71, 2.78, 10.83], [2.15, 5.55, 10.83], [3.68, 1.32, 11.23], [1.18, 4.09, 11.23], [4.52, 4.97, 12.04], [0.35, 2.2, 12.04], [2.79, 1.14, 13.13], [2.08, 3.91, 13.13], [3.61, 4.81, 13.94], [1.26, 2.03, 13.94], [4.59, 3.34, 14.32], [0.28, 0.57, 14.32], [1.95, 2.5, 15.66], [2.92, 5.27, 15.66], [0.28, 4.43, 17.0], [4.59, 1.66, 17.0], [1.26, 2.97, 17.39], [3.61, 0.19, 17.39], [2.08, 1.09, 18.2], [2.79, 3.86, 18.2], [0.35, 2.81, 19.3], [4.52, 0.04, 19.3], [1.19, 0.93, 20.08], [3.68, 3.7, 20.07], [2.16, 5.01, 20.51], [2.71, 2.24, 20.51], [4.37, 4.15, 21.84], [0.49, 1.38, 21.84], [2.56, 0.2, 23.66], [2.31, 2.96, 23.67], [3.79, 4.25, 23.6], [1.07, 1.49, 23.6], [4.71, 2.68, 24.44], [0.17, 5.44, 24.43], [0.14, 10.67, 6.9], [4.73, 7.89, 6.9], [1.08, 9.08, 7.7], [3.78, 6.31, 7.7], [2.33, 7.67, 7.68], [2.54, 10.44, 7.68], [4.35, 6.41, 9.49], [0.51, 9.19, 9.49], [2.71, 8.32, 10.83], [2.15, 0.01, 10.83], [3.68, 6.86, 11.23], [1.18, 9.64, 11.23], [4.52, 10.52, 12.04], [0.35, 7.74, 12.04], [2.79, 6.69, 13.13], [2.08, 9.46, 13.13], [3.61, 10.35, 13.94], [1.26, 7.58, 13.94], [4.59, 8.89, 14.32], [0.28, 6.12, 14.32], [1.95, 8.04, 15.66], [2.92, 10.82, 15.66], [0.28, 9.97, 17.0], [4.59, 7.2, 17.0], [1.26, 8.51, 17.39], [3.61, 5.74, 17.39], [2.08, 6.63, 18.2], [2.79, 9.4, 18.2], [0.35, 8.36, 19.31], [4.52, 5.59, 19.31], [1.19, 6.48, 20.09], [3.68, 9.25, 20.09], [2.16, 10.56, 20.51], [2.71, 7.78, 20.51], [4.35, 9.68, 21.87], [0.53, 6.92, 21.87], [2.58, 5.74, 23.68], [2.32, 8.51, 23.7], [3.77, 9.81, 23.63], [1.1, 7.03, 23.64], [4.73, 8.23, 24.5], [0.16, 11.01, 24.45], [1.21, 9.72, 43.44], [3.65, 8.59, 42.8], [1.34, 0.78, 41.69], [3.77, 10.74, 41.07], [1.4, 0.8, 38.75], [3.84, 10.74, 38.16], [4.73, 10.37, 37.0], [2.3, 9.21, 36.41], [4.79, 10.35, 34.08], [2.36, 9.19, 33.49], [3.25, 8.83, 32.33], [2.45, 0.3, 31.72], [3.31, 8.83, 29.41], [2.5, 0.3, 28.75], [3.46, 10.95, 27.73], [1.03, 9.79, 26.87], [2.83, 2.33, 43.44], [0.4, 1.19, 42.8], [2.96, 4.47, 41.69], [0.53, 3.35, 41.07], [3.02, 4.5, 38.75], [0.59, 3.34, 38.16], [1.48, 2.98, 37.0], [3.92, 1.82, 36.41], [1.54, 2.95, 34.08], [3.98, 1.8, 33.49], [0.0, 1.43, 32.33], [4.06, 3.99, 31.73], [0.1, 1.4, 29.38], [4.08, 3.97, 28.83], [0.14, 3.6, 27.77], [2.69, 2.41, 26.85], [4.45, 6.03, 43.44], [2.02, 4.89, 42.8], [4.59, 8.17, 41.69], [2.15, 7.05, 41.07], [4.64, 8.2, 38.75], [2.22, 7.04, 38.16], [3.1, 6.68, 37.0], [0.68, 5.52, 36.41], [3.16, 6.65, 34.08], [0.74, 5.5, 33.49], [1.63, 5.13, 32.33], [0.82, 7.68, 31.73], [1.67, 5.1, 29.41], [0.84, 7.7, 28.82], [1.78, 7.26, 27.79], [4.17, 6.22, 26.98]], "largest_force_eV_per_A": 0.027}, "notes_on_the_results": {"warnings": ["The slab of Nb₂O₅ carries a field, by which its levels are put 0.26 eV lower at the interface than in its middle. The values are less sure for that.", "In r²SCAN's narrower gaps the two crystals' bands overlap, so charge that passes between them may make the offsets too small."]}, "run_times": ["structure search with the learned potential PET-MAD and D3 (132 atoms): 277 s on 16 vCPUs (AMD EPYC).", "r²SCAN+rVV10 potentials and edges of a bulk crystal in our DFT code, 2 runs (4 to 14 atoms): 5 to 8 s each on 16 vCPUs (AMD EPYC, Intel Xeon).", "HSE06 band edges of a bulk crystal in our DFT code, 2 runs (4 to 14 atoms): 6 to 19 s each on 16 vCPUs (AMD EPYC, Intel Xeon).", "r²SCAN+rVV10 relaxation of a slab in our DFT code, 3 runs (48 to 132 atoms): 78 to 301 s each on 16 vCPUs (AMD EPYC, Intel Xeon).", "r²SCAN+rVV10 single point of a slab in our DFT code, 3 runs (48 to 132 atoms): 21 to 140 s each on 16 vCPUs (AMD EPYC)."]}